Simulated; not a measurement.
{"series": "Substitutional Ag at the 1/2⟨111⟩ screw dislocation in bcc elements", "what_changes": "the host", "about": "These values are gathered from the members' own records, and the series may have further members that aren't given here. A pair of members is compared in the methods that have both. The methods disagree on it if two put it in opposite orders, each by more than any stated margin, and it's otherwise too close to tell if one is within that margin. Signs are counted likewise. A percentage is null where the mean size is within the margin. Agreement between methods doesn't show that they're right.", "quantities": [{"quantity": "the binding energy at the best place found, in eV (positive for attraction)", "methods_and_checks": ["Plane-wave PAW DFT, on periodic arrays of dislocations 1 to 4 nm apart. PBEsol relaxed the structures, or RPBE those of Fe, Co and Ni, and the other methods are single points. This kind of calculation narrowly missed its check against measurements. r²SCAN gave 9 of 13 bindings within a factor of 1.5 (median error 18%), while H in Al, N in Fe, O in Ta and Ag in Al were 36 to 70% too weak. Differences between like cases had 13 of 16 signs right, but a median error of 53%, where 50% was allowed. That covers only the hosts Al, Fe, Ni, Cu, Ag, Ta and W."], "members": [{"member": "Nb", "note": "Its record lists doubts.", "PBEsol": -0.09, "r²SCAN": -0.08, "RPBE": -0.07}, {"member": "Mo", "PBEsol": 0.87, "r²SCAN": 0.93, "RPBE": 0.86}, {"member": "Ta", "note": "Its record lists doubts.", "PBEsol": -0.01, "r²SCAN": 0.0, "RPBE": 0.02}, {"member": "W", "PBEsol": 1.04, "r²SCAN": 1.07, "RPBE": 0.97}], "agreement": {"margin": 0.03, "all methods": {"on_each_member's_sign": {"agree": 3, "disagree": 0, "too_close_to_tell": 1}, "on_each_pair's_order": {"agree": 6, "disagree": 0}}, "r²SCAN against PBEsol": {"on_each_member's_sign": {"agree": 3, "disagree": 0, "too_close_to_tell": 1}, "on_each_pair's_order": {"agree": 6, "disagree": 0}, "mean_difference": 0.0275, "mean_absolute_difference_as_percent_of_the_mean_size": 5.5, "mean_absolute_difference_in_changes_between_members_as_percent_of_their_mean_size": 4.0}, "RPBE against PBEsol": {"on_each_member's_sign": {"agree": 3, "disagree": 0, "too_close_to_tell": 1}, "on_each_pair's_order": {"agree": 6, "disagree": 0}, "mean_difference": -0.0075, "mean_absolute_difference_as_percent_of_the_mean_size": 6.5, "mean_absolute_difference_in_changes_between_members_as_percent_of_their_mean_size": 7.7}}}]}